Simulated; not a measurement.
{"material": "I-42d ZnCN₂(110) on Pnma YCuS₂(100)", "family": "junctions of semiconductors and insulators", "design": {"substrate": "YCuS2", "film": "ZnCN2", "fit": 1}, "method": "One abrupt interface between two stoichiometric slabs in vacuum, at 0 K, with the film strained to the substrate. Indices are on the axes of each space group's standard setting. Each crystal was relaxed beforehand in r²SCAN+rVV10 in VASP. The learned potential PET-MAD ranked its faces and endings, and with D3 chose the arrangement, and but for magnetic metals and some other magnets set the film's thinning and inner displacements and each slab's far face, which DFT holds as they are. r²SCAN+rVV10 in our DFT code (PAW, 480 eV, dipole correction) relaxed up to 6 Å on each side of the interface, and the same atoms of each slab alone, for up to three pairs of endings. The values are those of the pair with the highest work of separation less the cost of its two cuts, which is the potential's less what the bare slabs gain in DFT. Band edges are those of the unstrained bulk crystals in HSE06, plus any spin–orbit shift from r²SCAN in VASP, lined up by the atoms' potentials in each slab's middle, and followed to the interface along any field there.", "check_against_measurements": {"summary": "The valence offsets were compared with published measurements on 103 pairs, whatever face was measured, and the conduction offsets on 40, many of them derived from measured gaps. They were 0.91 and 0.93 eV off (root mean square). Half of the valence offsets were within 0.38 eV, but 19 missed by over 1 eV, and the worst by 3.9 eV. Sorted afterwards, those with a face that is said to be made neutral by a partly filled plane, or with a warning of a field, did no better than predicting no change, and those with a gap of over 6 eV were about 1.2 eV off. The work and the dipole are unchecked. About a fifth of the library was added after this comparison: most of its magnets, ordered alloys and semimetals, every crystal of over 24 atoms, and those with Pr, Nd or a noble gas.", "properties": {"valence offset": {"bar": "missed, with a mean error in a change of 0.92 eV, against a bar of 0.35 and 1.76 for predicting no change", "least_change_taken_as_resolved": "0.95 eV"}, "conduction offset": {"bar": "missed, with a mean error in a change of 0.70 eV, against a bar of 0.35 and 1.42 for predicting no change", "least_change_taken_as_resolved": "0.95 eV"}}}, "known_limit": "Our DFT code often warns that a k-mesh, which is shifted off Γ, lacks the crystal's symmetry. For 107 bulk crystals with that warning, the HSE06 gaps were within 0.1 eV of VASP's. Its effect on the slabs is untested.", "warnings": ["Nothing tests how far the two crystals would react in time, or whether this interface could be grown. Other faces, endings or oxygen contents can give very different values."], "substrate": {"formula": "YCuS2", "space_group": "Pnma", "lattice_lengths_A": [13.398, 3.93, 6.229], "face": "(100)", "cells_in_the_ending": 1, "outer_planes_before_relaxing": "S, Y at 0.9 Å, CuS at 2.2 Å", "on_the_relaxed_bare_face": "each element's outermost atom lies at a depth of 0.0 Å for S, 1.1 Å for Y and 2.1 Å for Cu", "hse06_gap_eV": 2.65, "r2scan_rvv10_gap_without_spin_orbit_coupling_eV": 1.89, "spin_orbit_coupling_included": true, "bare_ionisation_energy_eV": 6.23, "bare_electron_affinity_eV": 3.58}, "film": {"formula": "ZnCN2", "space_group": "I-42d", "lattice_lengths_A": [8.693, 8.693, 5.449], "face": "(110)", "cells_in_the_ending": 1, "outer_planes_before_relaxing": "N, ZnC at 0.5 Å, N₂ at 0.8 Å, ZnC at 1.1 Å", "on_the_relaxed_bare_face": "each element's outermost atom lies at a depth of 0.0 Å for N, 0.3 Å for C and 1.0 Å for Zn", "note": "The lattice lengths are the unstrained crystal's, and the bare levels the strained film's.", "hse06_gap_eV": 4.92, "r2scan_rvv10_gap_without_spin_orbit_coupling_eV": 3.79, "spin_orbit_coupling_included": true, "bare_ionisation_energy_eV": 7.56, "bare_electron_affinity_eV": 2.64}, "fit": "3 cells of ZnCN₂(110) on 4 of YCuS₂(100), with [1-1-3] along [021], in 97.9 Å² and 240 atoms; the film is strained by +1.3% and −3.8% in the plane and +2.8% along its normal", "values": {"valence_offset_eV": -1.14, "conduction_offset_eV": 1.13, "work_of_separation_J_per_m2": 0.9, "shortest_distance_across_A": 2.31, "interface_dipole_eV": 0.19, "alignment": "straddling (type I), with the lower conduction edge in YCuS₂ and the higher valence edge in YCuS₂"}, "standard_errors": {}, "definitions": {"valence_offset_eV": "The film's valence edge less the substrate's.", "conduction_offset_eV": "The film's conduction edge less the substrate's.", "work_of_separation_J_per_m2": "The energy to part the interface into two relaxed slabs, with the film still strained.", "shortest_distance_across_A": "The shortest distance between an atom of the substrate and one of the film.", "interface_dipole_eV": "How far joining raises the film's levels against the substrate's, from where a common vacuum level puts them."}, "search": ["the learned potential PET-MAD, with D3's dispersion, relaxed 32 placings, and has a work of separation of 0.87 J/m² for this one", "YCuS₂ ends, before relaxing and in one cell of its face, in S, Y at 0.9 Å, CuS at 2.2 Å", "ZnCN₂ ends, before relaxing and in one cell of its face, in N, ZnC at 0.5 Å, N₂ at 0.8 Å, ZnC at 1.1 Å"], "other_endings": [], "bonding": "shortest distance across 2.31 Å (Zn–S, the film's atom first); contacts within 1.17 times their covalent radii and 0.7 Å of both atoms' shortest: Zn–S 3.1 per nm² at 2.31–2.39 Å, N–Y 4.1 per nm² at 2.43–2.97 Å, C–Y 2.0 per nm² at 3.00–3.07 Å, Zn–Y 1.0 per nm² at 3.25 Å", "structure": {"cell_A": [[7.86, 6.229, 0.0], [-7.86, 6.229, 0.0], [0.0, 0.0, 51.2]], "symbols": "S Y Cu S S Cu Y S S Y Cu S S Cu Y S S Y Cu S S Cu Y S S Y Cu S S Cu Y S S Y Cu S S Cu Y S S Y Cu S S Cu Y S S Y Cu S S Cu Y S S Y Cu S S Cu Y S S Y Cu S S Cu Y S S Y Cu S S Cu Y S S Y Cu S S Cu Y S S Y Cu S S Cu Y S N C Zn N N Zn C N N C Zn N N Zn C N N C Zn N N Zn C N N C Zn N N Zn C N N C Zn N N Zn C N N C Zn N N Zn C N N C Zn N N Zn C N N C Zn N N Zn C N N C Zn N N Zn C N N C Zn N N Zn C N N C Zn N N Zn C N N C Zn N N Zn C N N C Zn N N Zn C N N C Zn N N Zn C N N C Zn N N Zn C N N C Zn N N Zn C N N C Zn N N Zn C N N C Zn N N Zn C N", "substrate_atoms": 96, "positions_from_the_learned_potential_A": [[-0.98, 10.94, 6.77], [-2.94, 6.04, 7.83], [-0.97, 10.09, 8.87], [-0.98, 7.74, 8.98], [4.92, 4.64, 10.09], [-2.95, 8.54, 10.1], [6.88, 6.21, 11.31], [-2.95, 7.72, 12.24], [-0.98, 10.84, 13.47], [-2.95, 9.32, 14.41], [6.88, 5.46, 15.59], [-0.98, 7.8, 15.69], [4.91, 4.66, 16.72], [-2.95, 7.0, 16.83], [-0.98, 9.37, 18.0], [-2.95, 7.85, 18.94], [-0.98, 10.97, 20.17], [-2.96, 6.27, 21.14], [-0.96, 10.13, 22.29], [-0.98, 7.79, 22.32], [4.92, 4.69, 23.39], [-2.9, 8.59, 23.47], [6.81, 6.25, 24.65], [-2.88, 7.84, 25.6], [2.95, 4.71, 6.77], [-6.87, 6.04, 7.83], [2.96, 3.86, 8.87], [-4.91, 7.74, 8.98], [0.98, 4.64, 10.09], [0.98, 2.31, 10.1], [2.95, 6.21, 11.31], [0.98, 1.49, 12.24], [2.95, 4.61, 13.47], [0.98, 3.09, 14.41], [2.95, 5.46, 15.59], [-4.91, 7.8, 15.69], [0.98, 4.66, 16.72], [-6.88, 7.0, 16.83], [2.95, 3.14, 18.0], [0.98, 1.62, 18.94], [2.95, 4.74, 20.17], [-6.86, 6.27, 21.14], [2.96, 3.79, 22.25], [-4.91, 7.69, 22.53], [1.0, 4.71, 23.41], [0.95, 2.41, 23.4], [2.99, 6.25, 24.66], [0.88, 1.62, 25.52], [-4.91, 4.71, 6.77], [0.99, 6.04, 7.83], [2.96, 10.09, 8.87], [2.95, 7.74, 8.98], [0.98, 10.87, 10.09], [0.98, 8.54, 10.1], [-4.91, 6.21, 11.31], [0.98, 7.72, 12.24], [-4.91, 4.61, 13.47], [0.98, 9.32, 14.41], [-4.91, 5.46, 15.59], [2.95, 7.8, 15.69], [0.98, 10.89, 16.72], [0.98, 7.0, 16.83], [2.95, 9.37, 18.0], [0.98, 7.85, 18.94], [-4.91, 4.74, 20.17], [0.98, 6.26, 21.1], [-4.93, 3.92, 22.3], [2.95, 7.78, 22.27], [0.99, 10.95, 23.47], [1.01, 8.58, 23.36], [-4.99, 6.1, 25.13], [1.05, 7.77, 25.46], [-0.98, 4.71, 6.77], [4.92, 6.04, 7.83], [-0.97, 3.86, 8.87], [-0.98, 1.51, 8.98], [-2.95, 4.64, 10.09], [4.91, 8.54, 10.1], [-0.98, 6.21, 11.31], [4.91, 7.72, 12.24], [-0.98, 4.61, 13.47], [-2.95, 3.09, 14.41], [-0.98, 5.46, 15.59], [-0.98, 1.57, 15.69], [-2.95, 4.66, 16.72], [4.91, 7.0, 16.83], [-0.98, 3.14, 18.0], [4.91, 7.85, 18.94], [-0.98, 4.74, 20.17], [4.91, 6.26, 21.09], [-1.0, 3.92, 22.3], [-0.99, 1.55, 22.35], [-2.99, 4.76, 23.47], [-2.98, 2.43, 23.3], [-0.94, 6.27, 24.68], [4.9, 7.92, 25.42], [-4.12, 8.11, 44.43], [2.69, 2.39, 44.19], [1.5, 4.7, 43.48], [1.56, 2.89, 43.97], [2.99, 5.91, 43.54], [-2.5, 7.93, 43.46], [4.07, 5.55, 43.09], [5.13, 5.25, 42.58], [-2.61, 8.21, 41.42], [-3.69, 7.89, 40.96], [0.16, 5.56, 40.62], [-4.77, 7.52, 40.51], [1.73, 4.38, 40.38], [1.5, 2.39, 40.21], [2.79, 4.79, 39.95], [3.85, 5.18, 39.49], [-1.39, 8.34, 38.24], [-2.42, 8.8, 37.76], [4.13, 5.01, 37.51], [-3.44, 9.27, 37.3], [0.49, 6.15, 37.28], [-5.05, 8.13, 37.06], [1.51, 5.69, 36.81], [2.54, 5.23, 36.34], [2.55, 2.11, 35.08], [-1.1, 7.89, 34.61], [2.82, 5.44, 34.35], [-2.13, 7.42, 34.14], [4.42, 4.3, 34.12], [-3.73, 8.56, 33.9], [5.45, 4.77, 33.65], [1.23, 5.22, 33.18], [-4.02, 8.4, 31.92], [2.76, 2.55, 31.5], [1.47, 4.95, 31.21], [1.68, 2.96, 31.1], [3.03, 6.06, 30.71], [-2.5, 8.1, 30.68], [4.1, 5.61, 30.34], [5.17, 5.18, 29.94], [-2.96, 8.54, 28.76], [-4.01, 8.03, 28.42], [0.09, 5.65, 28.14], [-5.06, 7.49, 28.09], [1.58, 4.42, 27.68], [1.22, 2.45, 27.66], [2.66, 4.84, 27.27], [3.69, 5.29, 26.8], [1.12, 8.11, 44.43], [0.07, 8.62, 44.19], [-1.12, 10.93, 43.48], [-1.06, 9.12, 43.97], [0.37, 12.14, 43.54], [2.74, 7.93, 43.46], [-6.41, 5.55, 43.09], [-5.35, 5.25, 42.58], [2.63, 8.21, 41.42], [1.55, 7.89, 40.96], [5.4, 5.56, 40.62], [0.47, 7.52, 40.51], [-0.89, 10.61, 40.38], [-1.12, 8.62, 40.21], [0.17, 11.02, 39.95], [1.23, 11.41, 39.49], [3.85, 8.34, 38.24], [2.82, 8.8, 37.76], [1.51, 11.24, 37.51], [1.8, 9.27, 37.3], [5.73, 6.15, 37.28], [0.19, 8.13, 37.06], [6.75, 5.69, 36.81], [-0.08, 11.46, 36.34], [-0.07, 8.33, 35.08], [4.14, 7.89, 34.61], [0.2, 11.67, 34.35], [3.11, 7.42, 34.14], [1.8, 10.53, 34.12], [1.51, 8.56, 33.9], [-5.04, 4.77, 33.65], [6.47, 5.22, 33.18], [1.24, 8.38, 31.88], [0.16, 8.76, 31.48], [-1.21, 11.15, 31.21], [-0.92, 9.18, 31.1], [-7.5, 6.06, 30.86], [2.74, 8.05, 30.61], [-6.42, 5.6, 30.51], [-5.35, 5.16, 30.13], [2.31, 8.43, 28.63], [1.15, 8.1, 28.39], [5.31, 5.59, 27.96], [0.0, 7.72, 28.22], [-1.04, 10.83, 26.95], [-1.51, 8.74, 27.34], [0.19, 11.04, 26.97], [1.38, 11.25, 26.87], [-1.5, 1.88, 44.43], [-2.55, 2.39, 44.19], [-3.74, 4.7, 43.48], [4.18, 9.12, 43.97], [-2.25, 5.91, 43.54], [0.12, 1.7, 43.46], [-1.17, 5.55, 43.09], [-0.11, 5.25, 42.58], [0.01, 1.98, 41.42], [-1.07, 1.66, 40.96], [-5.08, 5.56, 40.62], [5.71, 7.52, 40.51], [-3.51, 4.38, 40.38], [4.12, 8.62, 40.21], [-2.45, 4.79, 39.95], [-1.39, 5.18, 39.49], [1.23, 2.11, 38.24], [0.2, 2.57, 37.76], [-1.11, 5.01, 37.51], [-0.82, 3.04, 37.3], [-4.75, 6.15, 37.28], [5.43, 8.13, 37.06], [-3.73, 5.69, 36.81], [-2.7, 5.23, 36.34], [5.17, 8.33, 35.08], [1.52, 1.66, 34.61], [-2.42, 5.44, 34.35], [0.49, 1.19, 34.14], [-0.82, 4.3, 34.12], [-1.11, 2.33, 33.9], [0.2, 4.77, 33.65], [-4.01, 5.22, 33.18], [-1.44, 2.12, 31.94], [-2.5, 2.51, 31.48], [-3.76, 4.91, 31.25], [-3.55, 2.93, 31.03], [-2.3, 6.11, 30.75], [0.13, 1.82, 30.8], [-1.19, 5.68, 30.45], [-0.1, 5.28, 30.09], [-0.29, 2.15, 28.86], [-1.41, 1.77, 28.55], [-5.1, 5.48, 28.24], [5.34, 7.59, 28.3], [-3.67, 4.54, 27.18], [3.89, 8.71, 27.44], [-2.48, 4.86, 27.04], [-1.33, 5.16, 26.81]], "relaxed_positions_A": [[-0.98, 10.94, 6.77], [-2.94, 6.04, 7.83], [-0.97, 10.09, 8.87], [-0.98, 7.74, 8.98], [4.92, 4.64, 10.09], [-2.95, 8.54, 10.1], [6.88, 6.21, 11.31], [-2.95, 7.72, 12.24], [-0.98, 10.84, 13.47], [-2.95, 9.32, 14.41], [6.88, 5.46, 15.59], [-0.98, 7.8, 15.69], [4.91, 4.66, 16.72], [-2.95, 7.0, 16.83], [-0.98, 9.37, 18.0], [-2.95, 7.85, 18.94], [-0.98, 10.97, 20.17], [-2.96, 6.27, 21.13], [-0.97, 10.14, 22.3], [-0.99, 7.8, 22.32], [4.93, 4.72, 23.42], [-2.92, 8.6, 23.44], [6.82, 6.32, 24.6], [-2.88, 7.87, 25.6], [2.95, 4.71, 6.77], [-6.87, 6.04, 7.83], [2.96, 3.86, 8.87], [-4.91, 7.74, 8.98], [0.98, 4.64, 10.09], [0.98, 2.31, 10.1], [2.95, 6.21, 11.31], [0.98, 1.49, 12.24], [2.95, 4.61, 13.47], [0.98, 3.09, 14.41], [2.95, 5.46, 15.59], [-4.91, 7.8, 15.69], [0.98, 4.66, 16.72], [-6.88, 7.0, 16.83], [2.95, 3.14, 18.0], [0.98, 1.62, 18.94], [2.95, 4.74, 20.17], [-6.86, 6.26, 21.11], [2.96, 3.82, 22.27], [-4.91, 7.71, 22.53], [1.0, 4.73, 23.43], [0.95, 2.42, 23.34], [2.99, 6.28, 24.66], [0.87, 1.69, 25.51], [-4.91, 4.71, 6.77], [0.99, 6.04, 7.83], [2.96, 10.09, 8.87], [2.95, 7.74, 8.98], [0.98, 10.87, 10.09], [0.98, 8.54, 10.1], [-4.91, 6.21, 11.31], [0.98, 7.72, 12.24], [-4.91, 4.61, 13.47], [0.98, 9.32, 14.41], [-4.91, 5.46, 15.59], [2.95, 7.8, 15.69], [0.98, 10.89, 16.72], [0.98, 7.0, 16.83], [2.95, 9.37, 18.0], [0.98, 7.85, 18.94], [-4.91, 4.74, 20.17], [0.98, 6.26, 21.1], [-4.93, 3.93, 22.31], [2.95, 7.8, 22.27], [0.98, 10.98, 23.46], [1.0, 8.6, 23.35], [-5.01, 6.19, 25.02], [1.04, 7.8, 25.46], [-0.98, 4.71, 6.77], [4.92, 6.04, 7.83], [-0.97, 3.86, 8.87], [-0.98, 1.51, 8.98], [-2.95, 4.64, 10.09], [4.91, 8.54, 10.1], [-0.98, 6.21, 11.31], [4.91, 7.72, 12.24], [-0.98, 4.61, 13.47], [-2.95, 3.09, 14.41], [-0.98, 5.46, 15.59], [-0.98, 1.57, 15.69], [-2.95, 4.66, 16.72], [4.91, 7.0, 16.83], [-0.98, 3.14, 18.0], [4.91, 7.85, 18.94], [-0.98, 4.74, 20.17], [4.91, 6.25, 21.08], [-1.0, 3.94, 22.31], [-0.99, 1.58, 22.32], [-3.0, 4.78, 23.48], [-2.96, 2.45, 23.29], [-0.94, 6.28, 24.67], [4.9, 7.95, 25.42], [-4.11, 8.1, 44.45], [2.7, 2.38, 44.22], [1.51, 4.69, 43.5], [1.57, 2.88, 43.99], [3.0, 5.9, 43.56], [-2.49, 7.92, 43.49], [4.08, 5.54, 43.11], [5.14, 5.24, 42.61], [-2.6, 8.2, 41.44], [-3.68, 7.88, 40.98], [0.17, 5.55, 40.64], [-4.76, 7.51, 40.53], [1.74, 4.37, 40.41], [1.51, 2.38, 40.23], [2.8, 4.78, 39.97], [3.86, 5.17, 39.52], [-1.38, 8.33, 38.26], [-2.41, 8.79, 37.78], [4.14, 5.0, 37.53], [-3.43, 9.26, 37.32], [0.5, 6.14, 37.3], [-5.04, 8.12, 37.09], [1.52, 5.67, 36.84], [2.55, 5.22, 36.36], [2.56, 2.1, 35.1], [-1.09, 7.87, 34.63], [2.83, 5.43, 34.38], [-2.12, 7.41, 34.16], [4.43, 4.29, 34.14], [-3.72, 8.55, 33.93], [5.46, 4.76, 33.68], [1.24, 5.21, 33.2], [-4.01, 8.41, 31.95], [2.77, 2.56, 31.53], [1.48, 4.98, 31.22], [1.7, 2.98, 31.12], [3.04, 6.08, 30.73], [-2.49, 8.13, 30.7], [4.11, 5.62, 30.36], [5.18, 5.19, 29.95], [-2.94, 8.55, 28.78], [-4.01, 8.05, 28.46], [0.09, 5.66, 28.13], [-5.07, 7.53, 28.13], [1.6, 4.44, 27.71], [1.21, 2.48, 27.64], [2.67, 4.85, 27.27], [3.71, 5.27, 26.79], [1.13, 8.1, 44.45], [0.08, 8.61, 44.22], [-1.11, 10.92, 43.5], [-1.05, 9.11, 43.99], [0.38, 12.13, 43.56], [2.75, 7.92, 43.49], [-6.4, 5.54, 43.11], [-5.34, 5.24, 42.61], [2.64, 8.2, 41.44], [1.56, 7.88, 40.98], [5.41, 5.55, 40.64], [0.48, 7.51, 40.53], [-0.88, 10.6, 40.41], [-1.11, 8.61, 40.23], [0.18, 11.01, 39.97], [1.24, 11.4, 39.52], [3.86, 8.33, 38.26], [2.83, 8.79, 37.78], [1.52, 11.23, 37.53], [1.81, 9.26, 37.32], [5.74, 6.14, 37.3], [0.2, 8.12, 37.09], [6.76, 5.67, 36.84], [-0.07, 11.45, 36.36], [-0.06, 8.32, 35.1], [4.15, 7.87, 34.63], [0.21, 11.66, 34.38], [3.13, 7.41, 34.16], [1.81, 10.52, 34.14], [1.52, 8.55, 33.93], [-5.02, 4.76, 33.68], [6.48, 5.21, 33.2], [1.26, 8.38, 31.91], [0.17, 8.77, 31.51], [-1.19, 11.18, 31.22], [-0.9, 9.2, 31.12], [-7.48, 6.09, 30.87], [2.76, 8.08, 30.62], [-6.41, 5.64, 30.5], [-5.34, 5.19, 30.1], [2.32, 8.44, 28.66], [1.16, 8.11, 28.42], [5.33, 5.58, 27.93], [0.01, 7.72, 28.23], [-1.01, 10.8, 27.0], [-1.51, 8.76, 27.34], [0.21, 11.04, 26.96], [1.39, 11.29, 26.82], [-1.49, 1.87, 44.45], [-2.54, 2.38, 44.22], [-3.73, 4.69, 43.5], [4.19, 9.11, 43.99], [-2.24, 5.9, 43.56], [0.13, 1.69, 43.49], [-1.16, 5.54, 43.11], [-0.1, 5.24, 42.61], [0.02, 1.97, 41.44], [-1.06, 1.65, 40.98], [-5.07, 5.55, 40.64], [5.72, 7.51, 40.53], [-3.5, 4.37, 40.41], [4.13, 8.61, 40.23], [-2.44, 4.78, 39.97], [-1.38, 5.17, 39.52], [1.24, 2.1, 38.26], [0.21, 2.56, 37.78], [-1.1, 5.0, 37.53], [-0.81, 3.03, 37.32], [-4.74, 6.14, 37.3], [5.44, 8.12, 37.09], [-3.72, 5.67, 36.84], [-2.69, 5.22, 36.36], [5.18, 8.32, 35.1], [1.53, 1.65, 34.63], [-2.41, 5.43, 34.38], [0.51, 1.18, 34.16], [-0.81, 4.29, 34.14], [-1.1, 2.32, 33.93], [0.22, 4.76, 33.68], [-4.0, 5.21, 33.2], [-1.43, 2.13, 31.97], [-2.49, 2.53, 31.5], [-3.77, 4.94, 31.25], [-3.54, 2.96, 31.05], [-2.29, 6.13, 30.79], [0.13, 1.86, 30.8], [-1.18, 5.71, 30.47], [-0.09, 5.31, 30.1], [-0.29, 2.19, 28.87], [-1.41, 1.78, 28.57], [-5.1, 5.51, 28.19], [5.34, 7.57, 28.31], [-3.63, 4.51, 27.28], [3.89, 8.7, 27.45], [-2.46, 4.84, 27.07], [-1.32, 5.16, 26.8]], "largest_force_eV_per_A": 0.046}, "run_times": ["structure search with the learned potential PET-MAD and D3 (240 atoms): 908 s on 16 vCPUs (AMD EPYC).", "r²SCAN+rVV10 potentials and edges of a bulk crystal in our DFT code, 2 runs (16 atoms): 5 to 10 s each on 16 vCPUs (AMD EPYC).", "HSE06 band edges of a bulk crystal in our DFT code, 2 runs (16 atoms): 10 to 15 s each on 16 vCPUs (AMD EPYC).", "r²SCAN+rVV10 relaxation of a slab in our DFT code, 3 runs (96 to 240 atoms): 69 to 1,186 s each on 16 vCPUs (AMD EPYC, Intel Xeon).", "r²SCAN+rVV10 single point of a slab in our DFT code, 3 runs (96 to 240 atoms): 30 to 363 s each on 16 vCPUs (AMD EPYC, Intel Xeon)."]}